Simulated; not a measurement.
{"material": "I4/mcm Mo₂B(001) on Cm InGa₃N₄(010) [wurtzite (11-20)]", "family": "metals on semiconductors and insulators", "design": {"substrate": "InGa3N4", "film": "Mo2B", "fit": 1}, "method": "One abrupt interface between two stoichiometric slabs in vacuum, at 0 K, with the film strained to the substrate. Indices are on the axes of each space group's standard setting. Each crystal was relaxed beforehand in r²SCAN+rVV10 in VASP. The learned potential PET-MAD ranked its faces and endings, and with D3 chose the arrangement, and but for magnetic metals and some other magnets set the film's thinning and inner displacements and each slab's far face, which DFT holds as they are. r²SCAN+rVV10 in our DFT code (PAW, 480 eV, dipole correction) relaxed up to 6 Å on each side of the interface, and the same atoms of each slab alone, for up to three pairs of endings. The values are those of the pair with the highest work of separation less the cost of its two cuts, which is the potential's less what the bare slabs gain in DFT. Band edges are those of the unstrained bulk crystals in HSE06, plus any spin–orbit shift from r²SCAN in VASP, lined up by the atoms' potentials in each slab's middle, and followed to the interface along any field there.", "check_against_measurements": {"summary": "The barriers were compared with published measurements on 249 pairs, whatever face was measured and with a pair's two barriers related by its measured gap, and were 0.45 eV off for electrons and 0.53 for holes (root mean square), with the largest misses on wide gaps. Their differences between two substrates under one metal beat predicting none, though for electrons only narrowly without the gaps of over 5 eV, but those between two metals on one substrate didn't: they were 0.44 eV off against 0.38, though 70% of those measured at 0.2 eV or more had the right sign. The works were compared with those of 62 pairs, mostly from liquid drops on ceramics or glass and then raised by 28% (the median by which the solid metals' calculated surface energies exceed their liquids' measured surface tensions), and were 0.76 J/m² too high on average, most of all on nitrides, SiC and diamond, and their differences were worse than predicting none (1.04 against 0.54 J/m²). The dipole is unchecked. Where two metals' barriers were calculated to differ by 0.65 eV or more, the measured difference was typically a third of that, so a ranking of metals is the calculation's, and may not hold in real contacts. The 25 electron barriers that were calculated at 0.6 eV or less, with 1.5 eV or more for holes, were 0.5 eV too low on average. About a fifth of the library was added after this comparison: most of its magnets, ordered alloys and semimetals, every crystal of over 24 atoms, and those with Pr, Nd or a noble gas. Eleven electron barriers with those metals, seven of them Cr's, were then 0.77 eV off, or 0.43 without Cr on BN, which was 2.2 eV too low. Three more were stopped unfinished.", "properties": {"electron barrier": {"bar": "missed, with an error in a change of substrate of 0.63 eV, against a bar of 0.40 and 1.31 for predicting no change", "least_change_taken_as_resolved": "0.65 eV"}, "hole barrier": {"bar": "missed, with an error in a change of substrate of 0.80 eV, against a bar of 0.40 and 1.71 for predicting no change", "least_change_taken_as_resolved": "0.8 eV"}}, "failed": {"a barrier's change between two metals on one substrate": "an error of 0.44 eV, against a bar of 0.40 and 0.38 for predicting no change", "work of separation": "an error in a change of 1.04 J/m², against a bar of 0.45 and 0.54 for predicting no change"}}, "known_limit": "Against measurements of liquid metals on crystals with a gap, this method's works of separation did worse than predicting no change. They are those of ideal, clean faces, and can be many times the measured ones, above all on diamond, SiC and nitrides. Our DFT code often warns that a k-mesh, which is shifted off Γ, lacks the crystal's symmetry. For 107 bulk crystals with that warning, the HSE06 gaps were within 0.1 eV of VASP's. Its effect on the slabs is untested.", "warnings": ["InGa₃N₄ is a small ordered cell, which stands for a crystal whose mixed atoms are usually disordered. Its gap and band edges may differ from a random one's by a few tenths of an eV.", "Nothing tests how far the two crystals would react in time, or whether this interface could be grown. Other faces, endings or oxygen contents can give very different values."], "caution": "Some of these results are doubtful; see the notes after them.", "substrate": {"formula": "InGa3N4", "space_group": "Cm", "lattice_lengths_A": [12.058, 3.263, 5.677], "face": "(010)", "cells_in_the_ending": 1, "outer_planes_before_relaxing": "InGa₃N₄, InGa₃N₄ at 1.6 Å", "on_the_relaxed_bare_face": "each element's outermost atom lies at a depth of 0.0 Å for N, 0.1 Å for In and 0.4 Å for Ga", "hse06_gap_eV": 2.19, "r2scan_rvv10_gap_without_spin_orbit_coupling_eV": 1.36, "spin_orbit_coupling_included": true, "bare_ionisation_energy_eV": 6.17, "bare_electron_affinity_eV": 3.99}, "film": {"formula": "Mo2B", "space_group": "I4/mcm", "lattice_lengths_A": [5.533, 5.533, 4.753], "face": "(001)", "cells_in_the_ending": 1, "outer_planes_before_relaxing": "Mo₄, B₂ at 1.2 Å, Mo₄ at 2.4 Å", "on_the_relaxed_bare_face": "each element's outermost atom lies at a depth of 0.0 Å for Mo and 0.9 Å for B", "note": "The lattice lengths are the unstrained crystal's, and the bare levels the strained film's.", "bare_work_function_eV": 5.04}, "fit": "2 cells of Mo₂B(001) on 1 of InGa₃N₄(010), with [010] along [001], in 60.5 Å² and 172 atoms; the film is strained by +2.6% and −3.6% in the plane and +0.4% along its normal", "values": {"electron_barrier_eV": -0.03, "hole_barrier_eV": 2.21, "work_of_separation_J_per_m2": 3.61, "shortest_distance_across_A": 2.03, "interface_dipole_eV": 1.08}, "standard_errors": {"electron_barrier_eV": 0.2, "hole_barrier_eV": 0.2, "interface_dipole_eV": 0.2}, "definitions": {"electron_barrier_eV": "The substrate's conduction edge less the Fermi level.", "hole_barrier_eV": "The Fermi level less the substrate's valence edge.", "work_of_separation_J_per_m2": "The energy to part the interface into two relaxed slabs, with the film still strained.", "shortest_distance_across_A": "The shortest distance between an atom of the substrate and one of the film.", "interface_dipole_eV": "How far joining raises the film's levels against the substrate's, from where a common vacuum level puts them.", "standard_errors": "Rough allowances for tied endings, a field in a slab, charge in r²SCAN's bands or a semimetal's gap on the k-mesh. They aren't statistical, and leave out the method's own error."}, "search": ["the learned potential PET-MAD, with D3's dispersion, relaxed 30 placings of 3 pairs of endings, and has a work of separation of 3.58 J/m² for this one", "InGa₃N₄ ends, before relaxing and in one cell of its face, in InGa₃N₄, InGa₃N₄ at 1.6 Å", "Mo₂B ends, before relaxing and in one cell of its face, in Mo₄, B₂ at 1.2 Å, Mo₄ at 2.4 Å", "InGa₃N₄'s indices are on its ordered cell's axes, and its (010) is the (11-20) face of its parent wurtzite"], "other_endings": ["in the same DFT with Mo₂B ending in B, Mo₄ at 1.2 Å, B₂ at 2.4 Å (the cut goes through a plane of B₂, and leaves it partly filled, with B), which ranks 0.98 J/m² behind: electron barrier 0.30 eV, hole barrier 1.88 eV, dipole +0.76 eV and work of separation 2.62 J/m², with a bare work function of 5.05 eV for Mo₂B and Mo–N nearest across (its joined cell's furthest atom, of B, moved 0.55 Å; less sure, for charge in r²SCAN's own bands)", "in the same DFT with Mo₂B ending in B₂, Mo₄ at 1.2 Å, B₂ at 2.4 Å, which ranks 1.04 J/m² behind: electron barrier −0.01 eV, hole barrier 2.19 eV, dipole +1.17 eV and work of separation 2.62 J/m², with a bare work function of 5.15 eV for Mo₂B and B–N nearest across (its joined cell's furthest atom, of N, moved 0.32 Å; less sure, for charge in r²SCAN's own bands and a negative barrier)"], "bonding": "shortest distance across 2.03 Å (Mo–N, the film's atom first); contacts within 1.17 times their covalent radii and 0.7 Å of both atoms' shortest: Mo–N 19.8 per nm² at 2.03–2.45 Å, Mo–Ga 13.2 per nm² at 2.52–2.80 Å, Mo–In 3.3 per nm² at 2.62–2.68 Å", "structure": {"cell_A": [[5.677, 0.0, 0.0], [0.051, 10.665, 0.0], [0.0, 0.0, 48.0]], "symbols": "In Ga Ga Ga N N N N In Ga Ga Ga N N N N In Ga Ga Ga N N N N In Ga Ga Ga N N N N In Ga Ga Ga N N N N In Ga Ga Ga N N N N In Ga Ga Ga N N N N In Ga Ga Ga N N N N In Ga Ga Ga N N N N In Ga Ga Ga N N N N In Ga Ga Ga N N N N In Ga Ga Ga N N N N In Ga Ga Ga N N N N In Ga Ga Ga N N N N B B Mo Mo Mo Mo B B Mo Mo Mo Mo B B Mo Mo Mo Mo B B Mo Mo Mo Mo B B Mo Mo Mo Mo B B Mo Mo Mo Mo B B Mo Mo Mo Mo B B Mo Mo Mo Mo B B Mo Mo Mo Mo B B Mo Mo Mo Mo", "substrate_atoms": 112, "positions_from_the_learned_potential_A": [[2.76, 5.26, 7.46], [1.18, 2.55, 7.76], [2.64, 10.59, 7.73], [1.16, 7.87, 7.81], [2.9, 3.23, 7.52], [0.99, 0.77, 7.31], [2.8, 8.75, 7.65], [0.87, 6.09, 7.46], [5.63, 0.02, 8.98], [3.83, 8.04, 9.12], [5.7, 5.36, 9.05], [3.82, 2.66, 9.1], [5.69, 8.57, 9.18], [3.92, 6.1, 9.01], [0.02, 3.35, 9.11], [3.65, 0.7, 9.12], [2.88, 5.35, 10.71], [0.97, 2.7, 10.78], [2.79, 0.01, 10.76], [0.98, 7.96, 10.79], [2.87, 3.22, 10.75], [1.02, 0.77, 10.69], [2.85, 8.67, 10.77], [0.86, 6.0, 10.73], [0.0, 0.0, 12.37], [3.82, 8.04, 12.37], [5.67, 5.35, 12.37], [3.78, 2.62, 12.37], [0.04, 8.54, 12.37], [3.91, 6.12, 12.37], [5.66, 3.35, 12.37], [3.67, 0.67, 12.37], [2.87, 5.33, 14.0], [0.95, 2.71, 14.0], [2.81, 0.02, 14.0], [0.97, 7.96, 14.0], [2.86, 3.21, 14.0], [1.05, 0.78, 14.0], [2.85, 8.68, 14.0], [0.86, 6.0, 14.0], [0.0, 0.0, 15.63], [3.82, 8.04, 15.63], [5.67, 5.35, 15.63], [3.78, 2.62, 15.63], [0.04, 8.54, 15.63], [3.91, 6.12, 15.63], [5.66, 3.35, 15.63], [3.67, 0.67, 15.63], [2.87, 5.33, 17.27], [0.95, 2.71, 17.27], [2.81, 0.02, 17.27], [0.97, 7.96, 17.27], [2.86, 3.21, 17.27], [1.05, 0.78, 17.27], [2.85, 8.68, 17.27], [0.86, 6.0, 17.27], [0.0, 0.0, 18.9], [3.82, 8.04, 18.9], [5.67, 5.35, 18.9], [3.78, 2.62, 18.9], [0.04, 8.54, 18.9], [3.91, 6.12, 18.9], [5.66, 3.35, 18.9], [3.67, 0.67, 18.9], [2.87, 5.33, 20.53], [0.95, 2.71, 20.53], [2.81, 0.02, 20.53], [0.97, 7.96, 20.53], [2.86, 3.21, 20.53], [1.05, 0.78, 20.53], [2.85, 8.68, 20.53], [0.86, 6.0, 20.53], [0.0, 0.0, 22.16], [3.82, 8.04, 22.16], [5.67, 5.35, 22.16], [3.78, 2.62, 22.16], [0.04, 8.54, 22.16], [3.91, 6.12, 22.16], [5.66, 3.35, 22.16], [3.67, 0.67, 22.16], [2.87, 5.33, 23.79], [0.95, 2.71, 23.79], [2.81, 0.02, 23.79], [0.97, 7.96, 23.79], [2.86, 3.21, 23.79], [1.05, 0.78, 23.79], [2.85, 8.68, 23.79], [0.86, 6.0, 23.79], [5.66, 0.0, 25.39], [3.8, 8.02, 25.36], [5.68, 5.36, 25.39], [3.78, 2.63, 25.4], [5.68, 8.55, 25.43], [3.91, 6.09, 25.49], [5.65, 3.37, 25.43], [3.67, 0.67, 25.5], [2.97, 5.45, 27.25], [0.96, 2.82, 27.02], [2.82, 10.59, 27.06], [0.9, 8.01, 27.06], [2.85, 3.29, 26.95], [1.11, 0.89, 26.92], [2.79, 8.64, 26.9], [0.9, 6.06, 26.96], [0.26, 0.33, 28.67], [3.52, 8.04, 28.6], [0.29, 5.56, 28.66], [3.44, 2.71, 28.67], [5.64, 8.67, 28.84], [2.84, 4.73, 29.36], [0.13, 3.57, 28.91], [2.79, 10.24, 29.15], [0.59, 5.51, 40.69], [3.44, 8.17, 40.69], [5.3, 7.28, 40.0], [1.55, 3.74, 40.0], [2.45, 6.4, 40.0], [4.4, 4.61, 40.0], [3.44, 8.17, 38.84], [0.59, 5.51, 38.83], [2.45, 4.6, 37.65], [4.4, 6.41, 37.65], [5.28, 3.74, 37.65], [1.57, 7.27, 37.65], [0.59, 5.51, 36.45], [3.44, 8.17, 36.45], [5.31, 7.29, 35.25], [1.54, 3.72, 35.26], [2.47, 6.41, 35.25], [4.37, 4.62, 35.27], [3.44, 8.19, 34.03], [0.58, 5.52, 34.07], [2.46, 4.64, 32.92], [4.39, 6.4, 32.88], [5.31, 3.73, 32.93], [1.55, 7.29, 32.87], [0.63, 5.49, 31.74], [3.46, 8.18, 31.7], [5.39, 7.21, 30.48], [1.58, 3.69, 30.55], [2.48, 6.44, 30.51], [4.46, 4.58, 30.59], [0.56, 0.17, 40.69], [3.41, 2.84, 40.69], [5.27, 1.94, 40.0], [1.58, 9.07, 40.0], [2.43, 1.07, 40.0], [4.42, 9.94, 40.0], [3.42, 2.84, 38.84], [0.56, 0.17, 38.83], [2.47, 9.94, 37.65], [4.38, 1.08, 37.65], [5.3, 9.08, 37.65], [1.55, 1.94, 37.65], [0.56, 0.17, 36.45], [3.41, 2.84, 36.45], [5.28, 1.95, 35.26], [1.57, 9.05, 35.26], [2.45, 1.07, 35.25], [4.4, 9.95, 35.25], [3.41, 2.83, 33.99], [0.56, 0.16, 34.11], [2.44, 9.95, 32.87], [4.36, 1.03, 32.89], [5.32, 9.07, 32.88], [1.5, 1.93, 32.89], [0.57, 0.17, 31.6], [3.42, 2.86, 31.86], [5.22, 2.02, 30.55], [1.63, 9.03, 30.44], [2.51, 1.13, 30.56], [4.41, 9.88, 30.5]], "relaxed_positions_A": [[2.76, 5.26, 7.46], [1.18, 2.55, 7.76], [2.64, 10.59, 7.73], [1.16, 7.87, 7.81], [2.9, 3.23, 7.52], [0.99, 0.77, 7.31], [2.8, 8.75, 7.65], [0.87, 6.09, 7.46], [5.63, 0.02, 8.98], [3.83, 8.04, 9.12], [5.7, 5.36, 9.05], [3.82, 2.66, 9.1], [5.69, 8.57, 9.18], [3.92, 6.1, 9.01], [0.02, 3.35, 9.11], [3.65, 0.7, 9.12], [2.88, 5.35, 10.71], [0.97, 2.7, 10.78], [2.79, 0.01, 10.76], [0.98, 7.96, 10.79], [2.87, 3.22, 10.75], [1.02, 0.77, 10.69], [2.85, 8.67, 10.77], [0.86, 6.0, 10.73], [0.0, 0.0, 12.37], [3.82, 8.04, 12.37], [5.67, 5.35, 12.37], [3.78, 2.62, 12.37], [0.04, 8.54, 12.37], [3.91, 6.12, 12.37], [5.66, 3.35, 12.37], [3.67, 0.67, 12.37], [2.87, 5.33, 14.0], [0.95, 2.71, 14.0], [2.81, 0.02, 14.0], [0.97, 7.96, 14.0], [2.86, 3.21, 14.0], [1.05, 0.78, 14.0], [2.85, 8.68, 14.0], [0.86, 6.0, 14.0], [0.0, 0.0, 15.63], [3.82, 8.04, 15.63], [5.67, 5.35, 15.63], [3.78, 2.62, 15.63], [0.04, 8.54, 15.63], [3.91, 6.12, 15.63], [5.66, 3.35, 15.63], [3.67, 0.67, 15.63], [2.87, 5.33, 17.27], [0.95, 2.71, 17.27], [2.81, 0.02, 17.27], [0.97, 7.96, 17.27], [2.86, 3.21, 17.27], [1.05, 0.78, 17.27], [2.85, 8.68, 17.27], [0.86, 6.0, 17.27], [0.0, 0.0, 18.9], [3.82, 8.04, 18.9], [5.67, 5.35, 18.9], [3.78, 2.62, 18.9], [0.04, 8.54, 18.9], [3.91, 6.12, 18.9], [5.66, 3.35, 18.9], [3.67, 0.67, 18.9], [2.87, 5.33, 20.53], [0.95, 2.71, 20.53], [2.81, 0.02, 20.53], [0.97, 7.96, 20.53], [2.86, 3.21, 20.53], [1.05, 0.78, 20.53], [2.85, 8.68, 20.53], [0.86, 6.0, 20.53], [0.0, 0.0, 22.16], [3.82, 8.04, 22.16], [5.67, 5.35, 22.16], [3.78, 2.62, 22.16], [0.04, 8.54, 22.16], [3.91, 6.12, 22.16], [5.66, 3.35, 22.16], [3.67, 0.67, 22.16], [2.87, 5.33, 23.79], [0.95, 2.71, 23.79], [2.81, 0.02, 23.79], [0.97, 7.96, 23.79], [2.86, 3.21, 23.79], [1.05, 0.78, 23.79], [2.85, 8.68, 23.79], [0.86, 6.0, 23.79], [5.66, 0.01, 25.41], [3.81, 8.01, 25.38], [5.68, 5.36, 25.41], [3.78, 2.62, 25.41], [5.69, 8.56, 25.4], [3.91, 6.09, 25.48], [5.65, 3.37, 25.41], [3.67, 0.66, 25.47], [2.97, 5.42, 27.25], [0.96, 2.84, 27.03], [2.82, 10.58, 27.08], [0.9, 8.01, 27.05], [2.86, 3.28, 26.95], [1.13, 0.9, 26.92], [2.79, 8.64, 26.9], [0.92, 6.07, 26.96], [0.18, 0.34, 28.63], [3.45, 8.01, 28.63], [0.27, 5.6, 28.68], [3.43, 2.69, 28.69], [5.77, 8.75, 28.83], [2.85, 4.72, 29.33], [0.14, 3.57, 28.85], [2.8, 10.27, 29.14], [0.58, 5.5, 40.7], [3.43, 8.16, 40.71], [5.29, 7.27, 40.01], [1.55, 3.73, 40.01], [2.45, 6.4, 40.01], [4.39, 4.6, 40.01], [3.44, 8.17, 38.85], [0.58, 5.5, 38.85], [2.44, 4.6, 37.66], [4.4, 6.4, 37.66], [5.27, 3.74, 37.66], [1.57, 7.27, 37.66], [0.59, 5.5, 36.46], [3.44, 8.17, 36.46], [5.29, 7.28, 35.26], [1.55, 3.73, 35.28], [2.46, 6.41, 35.26], [4.38, 4.6, 35.29], [3.42, 8.17, 34.04], [0.57, 5.52, 34.11], [2.43, 4.63, 32.92], [4.38, 6.38, 32.88], [5.28, 3.74, 32.94], [1.53, 7.28, 32.86], [0.6, 5.48, 31.69], [3.42, 8.17, 31.72], [5.31, 7.24, 30.48], [1.53, 3.68, 30.49], [2.43, 6.43, 30.53], [4.43, 4.56, 30.59], [0.56, 0.17, 40.7], [3.41, 2.83, 40.71], [5.27, 1.94, 40.01], [1.57, 9.06, 40.01], [2.42, 1.07, 40.01], [4.42, 9.94, 40.01], [3.41, 2.83, 38.85], [0.56, 0.17, 38.85], [2.47, 9.93, 37.66], [4.38, 1.07, 37.66], [5.3, 9.07, 37.66], [1.54, 1.93, 37.66], [0.56, 0.17, 36.46], [3.41, 2.83, 36.46], [5.27, 1.94, 35.27], [1.58, 9.06, 35.28], [2.44, 1.07, 35.26], [4.41, 9.93, 35.28], [3.39, 2.83, 34.0], [0.54, 0.16, 34.12], [2.43, 9.94, 32.88], [4.34, 1.02, 32.88], [5.29, 9.07, 32.89], [1.48, 1.93, 32.89], [0.54, 0.15, 31.63], [3.39, 2.85, 31.85], [5.22, 1.99, 30.56], [1.59, 9.02, 30.4], [2.44, 1.11, 30.57], [4.39, 9.86, 30.52]], "largest_force_eV_per_A": 0.013}, "notes_on_the_results": {"warnings": ["The Fermi level has reached r²SCAN's own conduction band, whose carriers hold it back, so the barriers are less sure. The edges are read just behind the relaxed atoms.", "A negative barrier's size isn't reliable, since the edges were corrected after the charge had settled, and the k-mesh misses the band's extremum. It means that there is little or no barrier, and that the other is about the gap.", "The joined cell has rearranged, moving an atom of N in InGa₃N₄ by 1.9 Å, and another search could end elsewhere."]}, "run_times": ["structure search with the learned potential PET-MAD and D3 (172 atoms): 465 s on 16 vCPUs (AMD EPYC).", "r²SCAN+rVV10 potentials and edges of a bulk crystal in our DFT code (8 atoms): 13 s on 16 vCPUs (AMD EPYC).", "HSE06 band edges of a bulk crystal in our DFT code (8 atoms): 9 s on 16 vCPUs (Intel Xeon).", "r²SCAN+rVV10 relaxation of a slab in our DFT code, 7 runs (60 to 172 atoms): 76 to 1,015 s each on 16 vCPUs (AMD EPYC, Intel Xeon).", "r²SCAN+rVV10 single point of a slab in our DFT code, 3 runs (172 atoms): 277 to 381 s each on 60 vCPUs (AMD EPYC, Intel Xeon).", "r²SCAN+rVV10 single point of a slab in our DFT code, 4 runs (60 to 112 atoms): 51 to 163 s each on 16 vCPUs (AMD EPYC)."]}